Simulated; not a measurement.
{"property": "how strain changes a point defect's energies", "host": "fluorite-type CaF2", "formula": "CaF2", "defect": "O on a site of F", "symbol": "O_F", "method": "Plane-wave PAW DFT, in a supercell of 120 sites with one k-point away from Γ, Gaussian smearing of 0.01 eV and no symmetry, at 0 K and without vibrations, dispersion or spin–orbit coupling. Each charge starts from its own lowest site, structure and spin, which a search of many sites, rebonded shapes and random moves had found in r²SCAN and HSE06, without strain and with an older build. HSE06 relaxed the atoms to 0.005 eV/Å without strain, and to 0.01 at each strain of the series. DD-r²SCAN and r²SCAN each moved the atoms again, without strain. Each method has its own lattice and elastic constants, and its cutoff's middle is 510 eV in HSE06, 570 eV in DD-r²SCAN and 570 eV in r²SCAN. DD-r²SCAN is a dielectric-dependent global hybrid on r²SCAN, whose 45.6% of exact exchange is the inverse of r²SCAN's optical permittivity. G₀W₀ gives only the slope of the host's gap, on r²SCAN's orbitals and lattice and among 4×4×4 k-points. Each relaxed cell was searched for lower electronic states, with an open shell's net spin held. A strained one starts from the unstrained structure and magnetic order, so another form may come lower under strain. Dipoles come from the stress less the perfect supercell's, averaged over the defect's own symmetry. Charged formation energies have Kumagai and Oba's correction, with r²SCAN's static permittivity and its slope in the strain. Their dipoles take the band edge's own slope, in place of the program's estimated offset.", "known_error": "Against measurements, and as a share of their mean size, HSE06 missed the volumes of 12 dopants in Si, Ge, GaAs and diamond by 20% on average, the pressure shifts of 16 levels in Si, Ge, GaAs and InP by 19%, and the traceless dipoles of 6 defects in Si and diamond by 26%, with every clear sign right. Most of those levels' shifts are largely the band's own. No other host was checked, and so no oxide or nitride.", "definitions": "Strain and stress are positive in tension. The conventional cell's a lies along x and its b in the plane of x and y, and tensors are listed as xx, yy, zz, yz, xz and xy. The elastic dipole is minus the formation energy's slope in the strain, with the atoms' chemical potentials fixed. The relaxation volume is that energy's slope in the pressure, where 1 Å³ is 6.24 meV/GPa. It's the crystal's change of volume at a fixed number of sites. An atom's listed neighbours are only its nearest, and may leave out bonds that are over about a tenth longer. A charged defect's values depend on where its electrons go, and have the Fermi level tied to the valence band's top unless they name the conduction band. Where a strain splits either edge, dipoles and slopes take its mean, while the series takes the highest valence state and the lowest conduction one. Under biaxial strain the crystal is a film on the named plane with a free face, and under uniaxial stress a bar along the named direction with free sides, both by linear elasticity. Slopes are for the printed orientation under each equivalent plane or direction. The series takes at each sign the one that lowers the energy most, as if the defect could turn. Each charge is oriented and turned by itself, so the difference of two charges' printed slopes needn't be a level's.", "notes": ["At the charge +1: The search had doubts of its own about this state, such as a rearranged host or a poor fit to a point charge.", "By the search it can also take the charge +2, at which it wasn't strained.", "All the methods share a supercell and k-point that needn't have the host's symmetry. Where an unpaired electron has nearly equal orbitals to choose from, that can pick one or turn the dipole."], "host_crystal": {"space_group": "Fm-3m", "a_b_c_Å": {"HSE06": [5.468, 5.468, 5.468], "DD-r²SCAN": [5.404, 5.404, 5.404], "r²SCAN": [5.438, 5.438, 5.438]}, "volume_per_atom_Å3": {"HSE06": 13.62, "DD-r²SCAN": 13.15, "r²SCAN": 13.4}, "bulk_modulus_GPa": {"HSE06": 83, "DD-r²SCAN": 95, "r²SCAN": 89}, "elastic_constants_in_HSE06_GPa": {"C11": 165, "C12": 43, "C44": 32}, "band_gap_eV": {"HSE06": 9.34, "DD-r²SCAN": 12.89, "r²SCAN": 8.03}, "gap_under_pressure_meV_per_GPa": {"HSE06": 76.0, "DD-r²SCAN": 70.9, "r²SCAN": 67.1, "G₀W₀": 65.9}, "dipole_to_add_per_unit_charge_for_the_conduction_band_in_HSE06_eV": [6.3, 6.3, 6.3, 0.0, 0.0, 0.0]}, "states": [{"charge": 1, "net_spin_μB": 0, "structure_in_HSE06": {"point_group_within_0.1_Å": "mm2", "in_words": "One O has 1 F at 1.47 Å and 4 Ca at 2.49 to 2.55 Å, and lies on a site of F, which in the perfect crystal has 4 neighbours at a mean 2.37 Å. One F lies between the sites, with 1 O at 1.47 Å and 2 Ca at 2.27 Å. A site of F, which in the perfect crystal has 4 neighbours at a mean 2.37 Å, is empty, with 2 Ca at 2.51 Å and 2 Ca at 2.68 Å from its middle. The host's other largest moves are Ca by 0.33 Å and Ca by 0.32 Å.", "nearest_atoms_Å": ["F -0.11 0.00 0.00", "O 1.36 0.01 0.01", "Ca 0.20 -1.59 -1.59", "Ca 0.20 1.59 1.59", "Ca 2.84 1.42 -1.42", "Ca 2.84 -1.42 1.42", "Ca -2.68 -1.47 1.45", "Ca -2.68 1.45 -1.47"]}, "Bader_charges_and_volumes_in_HSE06": "O -0.50 e and 13.3 Å³; F -0.37 e and 12.6 Å³; the perfect host's Ca +1.71 e and 11.4 Å³; the perfect host's F -0.86 e and 14.6 Å³", "elastic_dipole_eV": {"HSE06": [0.9, 5.6, 5.6, 1.5, 0.0, 0.0], "DD-r²SCAN": [0.4, 5.9, 5.9, 1.7, 0.0, 0.0], "r²SCAN": [0.4, 5.8, 5.8, 1.4, 0.0, 0.0]}, "relaxation_volume_Å3": {"HSE06": 7.8, "DD-r²SCAN": 6.9, "r²SCAN": 7.2}, "relaxation_volume_with_the_Fermi_level_at_the_conduction_band_Å3": {"HSE06": 19.9, "DD-r²SCAN": 18.3, "r²SCAN": 18.0}, "slopes_of_the_formation_energy": {"meV_per_%_of_biaxial_strain": {"(0 0 1), (0 1 0)": {"HSE06": -36, "DD-r²SCAN": -30, "r²SCAN": -30}, "(1 0 0)": {"HSE06": -108, "DD-r²SCAN": -116, "r²SCAN": -114}}, "meV_per_%_of_strain_under_uniaxial_stress": {"[1 1 0], [1 -1 0], [1 0 -1], [1 0 1]": {"HSE06": -9, "DD-r²SCAN": -8, "r²SCAN": -8}, "[0 1 1]": {"HSE06": -49, "DD-r²SCAN": -57, "r²SCAN": -51}, "[0 1 -1]": {"HSE06": -6, "DD-r²SCAN": -8, "r²SCAN": -10}}}}, {"charge": 0, "net_spin_μB": 1, "structure_in_HSE06": {"point_group_within_0.04_Å": "-42m", "in_words": "One O has 4 Ca at 2.40 Å, 2 F at 2.62 Å and 4 F at 2.79 Å, and lies on a site of F, which in the perfect crystal has 4 neighbours at a mean 2.37 Å. The largest moments, in μB, are 0.87 on O.", "nearest_atoms_Å": ["O 0.00 0.00 0.00", "Ca 1.34 1.40 -1.41", "Ca -1.34 -1.41 -1.41", "Ca -1.34 1.41 1.41", "Ca 1.34 -1.41 1.41", "F -2.62 0.00 0.00", "F 2.62 0.00 0.00", "F 0.00 0.00 -2.79", "F 0.00 0.00 2.79", "F 0.00 -2.79 0.00", "F 0.00 2.79 0.00"]}, "Bader_charges_and_volumes_in_HSE06": "O -0.83 e and 16.1 Å³", "elastic_dipole_eV": {"HSE06": [-1.6, 2.6, 2.6, 0.0, 0.0, 0.0], "DD-r²SCAN": [-1.3, 2.8, 2.8, 0.0, 0.0, 0.0], "r²SCAN": [-1.8, 2.7, 2.7, 0.0, 0.0, 0.0]}, "relaxation_volume_Å3": {"HSE06": 2.3, "DD-r²SCAN": 2.4, "r²SCAN": 2.2}, "slopes_of_the_formation_energy": {"meV_per_%_of_biaxial_strain": {"(0 0 1), (0 1 0)": {"HSE06": 3, "DD-r²SCAN": 1, "r²SCAN": 6}, "(1 0 0)": {"HSE06": -60, "DD-r²SCAN": -63, "r²SCAN": -65}}, "meV_per_%_of_strain_under_uniaxial_stress": {"[1 1 0], [1 -1 0], [1 0 -1], [1 0 1]": {"HSE06": 1, "DD-r²SCAN": 0, "r²SCAN": 2}, "[0 1 1], [0 1 -1]": {"HSE06": -16, "DD-r²SCAN": -18, "r²SCAN": -17}}}}, {"charge": -1, "net_spin_μB": 0, "structure_in_HSE06": {"point_group_within_0.1_Å": "-43m", "in_words": "One O has 4 Ca at 2.22 Å, and lies on a site of F, which in the perfect crystal has 4 neighbours at a mean 2.37 Å.", "nearest_atoms_Å": ["O 0.00 0.00 0.00", "Ca -1.28 -1.28 -1.28", "Ca 1.28 1.28 -1.28", "Ca 1.28 -1.28 1.28", "Ca -1.28 1.28 1.28"]}, "Bader_charges_and_volumes_in_HSE06": "O -1.49 e and 17.6 Å³", "elastic_dipole_eV": {"HSE06": [3.1, 3.1, 3.1, 0.0, 0.0, 0.0], "DD-r²SCAN": [3.3, 3.3, 3.3, 0.0, 0.0, 0.0], "r²SCAN": [3.1, 3.1, 3.1, 0.0, 0.0, 0.0]}, "relaxation_volume_Å3": {"HSE06": 6.0, "DD-r²SCAN": 5.6, "r²SCAN": 5.5}, "relaxation_volume_with_the_Fermi_level_at_the_conduction_band_Å3": {"HSE06": -6.2, "DD-r²SCAN": -5.8, "r²SCAN": -5.3}, "slopes_of_the_formation_energy": {"meV_per_%_of_biaxial_strain": {"(0 0 1), (0 1 0), (1 0 0)": {"HSE06": -46, "DD-r²SCAN": -47, "r²SCAN": -44}}, "meV_per_%_of_strain_under_uniaxial_stress": {"[1 1 0], [1 -1 0], [1 0 -1], [0 1 1], [1 0 1], [0 1 -1]": {"HSE06": -12, "DD-r²SCAN": -13, "r²SCAN": -12}}}}], "levels": [{"transition": "(+1/0)", "above_the_valence_band_eV": {"HSE06": 2.21, "DD-r²SCAN": 3.92, "r²SCAN": 0.95}, "growth_of_its_distance_from_the_valence_band_meV_per_GPa": {"HSE06": -34, "DD-r²SCAN": -28, "r²SCAN": -32}, "growth_of_its_distance_from_the_conduction_band_meV_per_GPa": {"HSE06": 110, "DD-r²SCAN": 99, "r²SCAN": 99}}, {"transition": "(0/-1)", "above_the_valence_band_eV": {"HSE06": 4.19, "DD-r²SCAN": 6.91, "r²SCAN": 3.08}, "growth_of_its_distance_from_the_valence_band_meV_per_GPa": {"HSE06": 23, "DD-r²SCAN": 20, "r²SCAN": 21}, "growth_of_its_distance_from_the_conduction_band_meV_per_GPa": {"HSE06": 53, "DD-r²SCAN": 51, "r²SCAN": 46}}], "agreement_of_the_methods": "Each of the defect's volumes and slopes has 3 methods. Of the 18 that aren't close to zero, they agree on every sign, and their range is a median 11% of the largest size. They agree on the order of the charges' volumes.", "series_in_HSE06": {"hydrostatic_pressure": {"volume_change_%": [-1.5, 0.0, 1.5], "pressure_GPa": [1.3, 0.0, -1.21], "band_gap_eV": [9.437, 9.341, 9.246], "charge_+1": {"change_in_formation_energy_meV": [60, 0, -61], "the_same_at_the_conduction_band_meV": [156, 0, -156], "mean_distance_from_O_to_its_1_nearest_F_Å": [1.468, 1.469, 1.469]}, "charge_0": {"change_in_formation_energy_meV": [18, 0, -18], "mean_distance_from_O_to_its_4_nearest_Ca_Å": [2.387, 2.399, 2.411]}, "charge_-1": {"change_in_formation_energy_meV": [46, 0, -48], "mean_distance_from_O_to_its_4_nearest_Ca_Å": [2.208, 2.216, 2.224]}, "(+1/0)_above_the_valence_band_eV": [2.172, 2.213, 2.256], "(0/-1)_above_the_valence_band_eV": [4.214, 4.186, 4.155]}, "biaxial_strain_on_(0 0 1)_unless_another_is_named": {"strain_%": [-2.0, -1.0, 0.0, 1.0, 2.0], "stress_GPa": [-3.94, -1.91, 0.0, 1.8, 3.49], "volume_change_per_unit_strain": 1.48, "band_gap_eV": [9.45, 9.402, 9.341, 9.188, 9.03], "rise_of_the_valence_top_beyond_its_mean_slope_meV": [63, 29, 0, 56, 113], "charge_+1": {"plane": ["(0 0 1)", "(0 0 1)", null, "(1 0 0)", "(1 0 0)"], "change_in_formation_energy_meV": [109, 58, 0, -54, -111], "the_same_at_the_conduction_band_meV": [218, 120, 0, -207, -422], "mean_distance_from_O_to_its_1_nearest_F_Å": [1.47, 1.469, 1.469, 1.471, 1.473]}, "charge_0": {"plane": ["(0 0 1)", "(0 0 1)", null, "(1 0 0)", "(1 0 0)"], "change_in_formation_energy_meV": [-8, -4, 0, -60, -119], "mean_distance_from_O_to_its_4_nearest_Ca_Å": [2.375, 2.388, 2.399, 2.412, 2.423]}, "charge_-1": {"change_in_formation_energy_meV": [29, 16, 0, -103, -207], "mean_distance_from_O_to_its_4_nearest_Ca_Å": [2.201, 2.209, 2.216, 2.223, 2.231]}, "(+1/0)_above_the_valence_band_eV": [2.095, 2.151, 2.213, 2.207, 2.204], "(0/-1)_above_the_valence_band_eV": [4.222, 4.205, 4.186, 4.143, 4.098]}, "uniaxial_stress_along_[1 1 0]_unless_another_is_named": {"strain_%": [-1.0, 0.0, 1.0], "stress_GPa": [-0.98, 0.0, 0.94], "volume_change_per_unit_strain": 0.38, "band_gap_eV": [9.358, 9.341, 9.302], "rise_of_the_valence_top_beyond_its_mean_slope_meV": [7, 0, 14], "charge_+1": {"direction": ["[0 1 -1]", null, "[0 1 1]"], "change_in_formation_energy_meV": [14, 0, -34], "the_same_at_the_conduction_band_meV": [31, 0, -73], "mean_distance_from_O_to_its_1_nearest_F_Å": [1.466, 1.469, 1.467]}, "charge_0": {"direction": ["[1 1 0]", null, "[0 1 1]"], "change_in_formation_energy_meV": [-1, 0, -16], "mean_distance_from_O_to_its_4_nearest_Ca_Å": [2.396, 2.399, 2.402]}, "charge_-1": {"change_in_formation_energy_meV": [4, 0, -27], "mean_distance_from_O_to_its_4_nearest_Ca_Å": [2.214, 2.216, 2.218]}, "(+1/0)_above_the_valence_band_eV": [2.198, 2.213, 2.231], "(0/-1)_above_the_valence_band_eV": [4.191, 4.186, 4.174]}}, "run_times": ["HSE06 relaxation and search for lower states of the perfect supercell, in the DFT code (120 atoms): 22 s on one H200.", "HSE06 relaxation and search for lower states, in the DFT code, 3 runs (120 atoms): 853 to 1,728 s each on 8 vCPUs (Intel Xeon).", "HSE06 relaxations and searches for lower states under strain of the perfect supercell, in the DFT code, 6 runs (120 atoms): 34 to 62 s each on one H200.", "HSE06 relaxations and searches for lower states under strain, in the DFT code, 3 runs (120 atoms): 7,152 to 12,290 s each on 8 vCPUs (Intel Xeon).", "DD-r²SCAN relaxation and search for lower states of the perfect supercell, in the DFT code (120 atoms): 37 s on one H200.", "DD-r²SCAN relaxation and search for lower states, in the DFT code, 3 runs (120 atoms): 44 to 69 s each on one H100.", "r²SCAN relaxation and search for lower states of the perfect supercell, in the DFT code (120 atoms): 142 s on 8 vCPUs (AMD EPYC).", "r²SCAN relaxation and search for lower states, in the DFT code, 3 runs (120 atoms): 118 to 529 s each on 8 vCPUs (Intel Xeon)."]}